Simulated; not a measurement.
{"material": "4H SiC(10-10) on Pnnm RuP₂(001)", "family": "junctions of semiconductors and insulators", "design": {"substrate": "RuP2", "film": "SiC 4H", "fit": 1}, "method": "One abrupt interface between two stoichiometric slabs in vacuum, at 0 K, with the film strained to the substrate. Indices are on the axes of each space group's standard setting. Each crystal was relaxed beforehand in r²SCAN+rVV10 in VASP. The learned potential PET-MAD ranked its faces and endings, and with D3 chose the arrangement, and but for magnetic metals and some other magnets set the film's thinning and inner displacements and each slab's far face, which DFT holds as they are. r²SCAN+rVV10 in our DFT code (PAW, 480 eV, dipole correction) relaxed up to 6 Å on each side of the interface, and the same atoms of each slab alone, for up to three pairs of endings. The values are those of the pair with the highest work of separation less the cost of its two cuts, which is the potential's less what the bare slabs gain in DFT. Band edges are those of the unstrained bulk crystals in HSE06, plus any spin–orbit shift from r²SCAN in VASP, lined up by the atoms' potentials in each slab's middle, and followed to the interface along any field there.", "check_against_measurements": {"summary": "The valence offsets were compared with published measurements on 103 pairs, whatever face was measured, and the conduction offsets on 40, many of them derived from measured gaps. They were 0.91 and 0.93 eV off (root mean square). Half of the valence offsets were within 0.38 eV, but 19 missed by over 1 eV, and the worst by 3.9 eV. Sorted afterwards, those with a face that is said to be made neutral by a partly filled plane, or with a warning of a field, did no better than predicting no change, and those with a gap of over 6 eV were about 1.2 eV off. The work and the dipole are unchecked. About a fifth of the library was added after this comparison: most of its magnets, ordered alloys and semimetals, every crystal of over 24 atoms, and those with Pr, Nd or a noble gas.", "properties": {"valence offset": {"bar": "missed, with a mean error in a change of 0.92 eV, against a bar of 0.35 and 1.76 for predicting no change", "least_change_taken_as_resolved": "0.95 eV"}, "conduction offset": {"bar": "missed, with a mean error in a change of 0.70 eV, against a bar of 0.35 and 1.42 for predicting no change", "least_change_taken_as_resolved": "0.95 eV"}}}, "warnings": ["Nothing tests how far the two crystals would react in time, or whether this interface could be grown. Other faces, endings or oxygen contents can give very different values."], "caution": "Some of these results are doubtful; see the notes after them.", "substrate": {"formula": "RuP2", "space_group": "Pnnm", "lattice_lengths_A": [5.105, 5.891, 2.889], "face": "(001)", "cells_in_the_ending": 1, "outer_planes_before_relaxing": "RuP₂, RuP₂ at 1.4 Å, RuP₂ at 2.9 Å", "on_the_relaxed_bare_face": "each element's outermost atom lies at a depth of 0.0 Å for P and 0.0 Å for Ru", "hse06_gap_eV": 1.05, "r2scan_rvv10_gap_without_spin_orbit_coupling_eV": 0.61, "spin_orbit_coupling_included": true, "bare_ionisation_energy_eV": 5.5, "bare_electron_affinity_eV": 4.46}, "film": {"formula": "SiC", "space_group": "P6_3mc (4H)", "lattice_lengths_A": [3.074, 3.074, 10.063], "face": "(10-10)", "cells_in_the_ending": 1, "outer_planes_before_relaxing": "SiC, Si₂C₂ at 0.9 Å, SiC at 1.8 Å, SiC at 2.7 Å", "on_the_relaxed_bare_face": "each element's outermost atom lies at a depth of 0.0 Å for C and 0.1 Å for Si", "note": "The lattice lengths are the unstrained crystal's, and the bare levels the strained film's.", "hse06_gap_eV": 3.14, "r2scan_rvv10_gap_without_spin_orbit_coupling_eV": 2.57, "spin_orbit_coupling_included": false, "bare_ionisation_energy_eV": 6.36, "bare_electron_affinity_eV": 3.22}, "fit": "2 cells of SiC(10-10) on 2 of RuP₂(001), with [1-210] along [010], in 60.1 Å² and 208 atoms; the film is strained by +1.5% and −4.2% in the plane and +0.9% along its normal", "values": {"valence_offset_eV": -0.91, "conduction_offset_eV": 1.19, "work_of_separation_J_per_m2": 3.43, "shortest_distance_across_A": 1.82, "interface_dipole_eV": -0.05, "alignment": "straddling (type I), with the lower conduction edge in RuP₂ and the higher valence edge in RuP₂"}, "standard_errors": {}, "definitions": {"valence_offset_eV": "The film's valence edge less the substrate's.", "conduction_offset_eV": "The film's conduction edge less the substrate's.", "work_of_separation_J_per_m2": "The energy to part the interface into two relaxed slabs, with the film still strained.", "shortest_distance_across_A": "The shortest distance between an atom of the substrate and one of the film.", "interface_dipole_eV": "How far joining raises the film's levels against the substrate's, from where a common vacuum level puts them."}, "search": ["the learned potential PET-MAD, with D3's dispersion, relaxed 32 placings, and has a work of separation of 3.57 J/m² for this one", "RuP₂ ends, before relaxing and in one cell of its face, in RuP₂, RuP₂ at 1.4 Å, RuP₂ at 2.9 Å", "SiC ends, before relaxing and in one cell of its face, in SiC, Si₂C₂ at 0.9 Å, SiC at 1.8 Å, SiC at 2.7 Å"], "other_endings": [], "bonding": "shortest distance across 1.82 Å (C–P, the film's atom first); contacts within 1.17 times their covalent radii and 0.7 Å of both atoms' shortest: C–P 3.3 per nm² at 1.82–1.90 Å, Si–P 3.3 per nm² at 2.30–2.37 Å, C–Ru 5.0 per nm² at 2.34–2.41 Å, Si–Ru 6.7 per nm² at 2.44–2.66 Å", "structure": {"cell_A": [[0.0, 5.891, 0.0], [-10.209, 0.0, 0.0], [0.0, 0.0, 53.76]], "symbols": "Ru P P Ru P P Ru P P Ru P P Ru P P Ru P P Ru P P Ru P P Ru P P Ru P P Ru P P Ru P P Ru P P Ru P P Ru P P Ru P P Ru P P Ru P P Ru P P Ru P P Ru P P Ru P P Ru P P Ru P P Ru P P Ru P P Ru P P Ru P P Ru P P Ru P P Ru P P Ru P P Si C Si Si C C Si C Si C Si Si C C Si C Si C Si Si C C Si C Si C Si Si C C Si C Si C Si Si C C Si C Si C Si Si C C Si C Si C Si Si C C Si C Si C Si Si C C Si C Si C Si Si C C Si C Si C Si Si C C Si C Si C Si Si C C Si C Si C Si Si C C Si C Si C Si Si C C Si C Si C Si Si C C Si C", "substrate_atoms": 96, "positions_from_the_learned_potential_A": [[-2.55, 2.95, 6.56], [-3.33, 5.13, 6.54], [-1.78, 0.76, 6.55], [-5.1, 5.89, 7.89], [-0.83, 3.68, 7.83], [-4.27, 2.2, 7.83], [-2.55, 2.95, 9.31], [-3.37, 5.14, 9.29], [-1.73, 0.75, 9.29], [-5.1, 0.0, 10.72], [-0.83, 3.68, 10.73], [-4.28, 2.21, 10.73], [-2.55, 2.95, 12.17], [-3.38, 5.15, 12.17], [-1.72, 0.74, 12.17], [-5.1, 0.0, 13.61], [-0.83, 3.69, 13.61], [-4.28, 2.2, 13.61], [-2.55, 2.95, 15.05], [-3.38, 5.15, 15.05], [-1.72, 0.74, 15.05], [-5.1, 0.0, 16.5], [-0.83, 3.69, 16.5], [-4.28, 2.2, 16.5], [-2.55, 2.95, 17.94], [-3.38, 5.15, 17.94], [-1.72, 0.74, 17.94], [-5.1, 0.0, 19.39], [-0.83, 3.69, 19.39], [-4.28, 2.2, 19.39], [-2.55, 2.95, 20.83], [-3.38, 5.15, 20.83], [-1.72, 0.74, 20.83], [-5.1, 0.0, 22.28], [-0.83, 3.69, 22.28], [-4.28, 2.2, 22.28], [-2.55, 2.95, 23.69], [-3.39, 5.15, 23.72], [-1.72, 0.74, 23.72], [-5.14, 5.86, 25.12], [-0.77, 3.69, 25.19], [-4.33, 2.18, 25.08], [-2.65, 2.87, 26.44], [-3.46, 5.06, 26.57], [-1.81, 0.72, 26.53], [-5.09, 5.64, 28.0], [-0.75, 3.78, 27.55], [-4.2, 1.94, 27.95], [-7.66, 2.95, 6.56], [-8.44, 5.13, 6.54], [-6.88, 0.76, 6.55], [-10.2, 5.89, 7.89], [-5.93, 3.68, 7.83], [-9.38, 2.2, 7.83], [-7.66, 2.95, 9.31], [-8.48, 5.14, 9.29], [-6.83, 0.75, 9.29], [-10.21, 0.0, 10.72], [-5.93, 3.68, 10.73], [-9.38, 2.21, 10.73], [-7.66, 2.95, 12.17], [-8.48, 5.15, 12.17], [-6.83, 0.74, 12.17], [0.0, 0.0, 13.61], [-5.93, 3.69, 13.61], [-9.38, 2.2, 13.61], [-7.66, 2.95, 15.05], [-8.48, 5.15, 15.05], [-6.83, 0.74, 15.05], [0.0, 0.0, 16.5], [-5.93, 3.69, 16.5], [-9.38, 2.2, 16.5], [-7.66, 2.95, 17.94], [-8.48, 5.15, 17.94], [-6.83, 0.74, 17.94], [0.0, 0.0, 19.39], [-5.93, 3.69, 19.39], [-9.38, 2.2, 19.39], [-7.66, 2.95, 20.83], [-8.48, 5.15, 20.83], [-6.83, 0.74, 20.83], [0.0, 0.0, 22.28], [-5.93, 3.69, 22.28], [-9.38, 2.2, 22.28], [-7.67, 2.94, 23.72], [-8.49, 5.16, 23.73], [-6.84, 0.73, 23.72], [-10.18, 0.05, 25.2], [-5.95, 3.67, 25.16], [-9.32, 2.2, 25.19], [-7.61, 2.91, 26.61], [-8.47, 5.2, 26.72], [-6.77, 0.7, 26.76], [-0.09, 0.17, 28.08], [-5.92, 3.42, 28.33], [-9.29, 2.44, 28.1], [-6.74, 4.64, 47.11], [-8.44, 4.64, 47.22], [-9.24, 0.22, 46.55], [-4.02, 0.22, 46.27], [-0.82, 0.22, 46.31], [-5.85, 0.22, 46.51], [-1.45, 4.64, 45.54], [-3.38, 4.64, 45.44], [-6.66, 3.17, 44.6], [-8.51, 3.17, 44.65], [-9.16, 4.64, 43.75], [-4.05, 4.64, 43.67], [-0.85, 4.64, 43.7], [-5.94, 4.64, 43.74], [-1.48, 0.22, 42.8], [-3.4, 0.22, 42.78], [-6.61, 4.64, 41.95], [-8.51, 4.64, 41.96], [-9.16, 0.22, 41.04], [-4.06, 0.22, 41.02], [-0.85, 0.22, 41.03], [-5.95, 0.22, 41.03], [-1.51, 4.64, 40.11], [-3.41, 4.64, 40.1], [-6.61, 3.17, 39.26], [-8.51, 3.17, 39.28], [-9.16, 4.64, 38.36], [-4.06, 4.64, 38.33], [-0.85, 4.64, 38.35], [-5.95, 4.64, 38.34], [-1.51, 0.22, 37.43], [-3.41, 0.22, 37.41], [-6.61, 4.64, 36.58], [-8.51, 4.64, 36.59], [-9.16, 0.22, 35.67], [-4.06, 0.22, 35.65], [-0.85, 0.22, 35.66], [-5.95, 0.22, 35.66], [-1.51, 4.64, 34.74], [-3.41, 4.64, 34.73], [-6.61, 3.16, 33.87], [-8.51, 3.15, 33.89], [-9.15, 4.62, 32.97], [-4.08, 4.67, 32.99], [-0.83, 4.63, 32.99], [-5.97, 4.64, 32.93], [-1.52, 0.21, 32.12], [-3.39, 0.25, 32.12], [-6.58, 4.66, 31.1], [-8.49, 4.58, 31.14], [-9.24, 3.09, 30.31], [-4.04, 3.27, 30.38], [-0.9, 3.14, 30.4], [-5.93, 3.17, 30.2], [-1.65, 4.59, 29.51], [-3.46, 4.74, 29.48], [-6.74, 1.7, 47.11], [-8.44, 1.7, 47.22], [-9.24, 3.17, 46.55], [-4.02, 3.17, 46.27], [-0.82, 3.17, 46.31], [-5.85, 3.17, 46.51], [-1.45, 1.7, 45.54], [-3.38, 1.7, 45.44], [-6.66, 0.22, 44.6], [-8.51, 0.22, 44.65], [-9.16, 1.69, 43.75], [-4.05, 1.7, 43.67], [-0.85, 1.69, 43.7], [-5.94, 1.69, 43.74], [-1.48, 3.17, 42.8], [-3.4, 3.17, 42.78], [-6.61, 1.69, 41.95], [-8.51, 1.69, 41.96], [-9.16, 3.16, 41.04], [-4.06, 3.17, 41.02], [-0.85, 3.17, 41.03], [-5.95, 3.17, 41.03], [-1.51, 1.69, 40.11], [-3.41, 1.69, 40.1], [-6.61, 0.22, 39.26], [-8.51, 0.22, 39.28], [-9.16, 1.69, 38.36], [-4.06, 1.69, 38.33], [-0.85, 1.69, 38.35], [-5.95, 1.69, 38.34], [-1.51, 3.17, 37.43], [-3.41, 3.17, 37.41], [-6.61, 1.69, 36.58], [-8.51, 1.69, 36.59], [-9.16, 3.16, 35.67], [-4.06, 3.17, 35.65], [-0.85, 3.17, 35.66], [-5.95, 3.17, 35.66], [-1.51, 1.69, 34.74], [-3.41, 1.69, 34.73], [-6.61, 0.22, 33.87], [-8.51, 0.2, 33.89], [-9.14, 1.67, 32.97], [-4.08, 1.71, 32.99], [-0.83, 1.68, 32.99], [-5.97, 1.7, 32.91], [-1.53, 3.16, 32.14], [-3.41, 3.19, 32.12], [-6.59, 1.66, 31.07], [-8.5, 1.64, 31.17], [-9.19, 0.16, 30.29], [-4.06, 0.28, 30.38], [-0.87, 0.18, 30.33], [-5.89, 0.21, 30.22], [-1.54, 1.67, 29.49], [-3.37, 1.79, 29.54]], "relaxed_positions_A": [[-2.55, 2.95, 6.56], [-3.33, 5.13, 6.54], [-1.78, 0.76, 6.55], [-5.1, 5.89, 7.89], [-0.83, 3.68, 7.83], [-4.27, 2.2, 7.83], [-2.55, 2.95, 9.31], [-3.37, 5.14, 9.29], [-1.73, 0.75, 9.29], [-5.1, 0.0, 10.72], [-0.83, 3.68, 10.73], [-4.28, 2.21, 10.73], [-2.55, 2.95, 12.17], [-3.38, 5.15, 12.17], [-1.72, 0.74, 12.17], [-5.1, 0.0, 13.61], [-0.83, 3.69, 13.61], [-4.28, 2.2, 13.61], [-2.55, 2.95, 15.05], [-3.38, 5.15, 15.05], [-1.72, 0.74, 15.05], [-5.1, 0.0, 16.5], [-0.83, 3.69, 16.5], [-4.28, 2.2, 16.5], [-2.55, 2.95, 17.94], [-3.38, 5.15, 17.94], [-1.72, 0.74, 17.94], [-5.1, 0.0, 19.39], [-0.83, 3.69, 19.39], [-4.28, 2.2, 19.39], [-2.55, 2.95, 20.83], [-3.38, 5.15, 20.83], [-1.72, 0.74, 20.83], [-5.1, 0.0, 22.28], [-0.83, 3.69, 22.28], [-4.28, 2.2, 22.28], [-2.52, 2.95, 23.72], [-3.38, 5.15, 23.74], [-1.71, 0.75, 23.73], [-5.13, 5.86, 25.13], [-0.76, 3.68, 25.13], [-4.32, 2.18, 25.12], [-2.6, 2.9, 26.53], [-3.46, 5.07, 26.62], [-1.81, 0.71, 26.6], [-5.13, 5.69, 28.0], [-0.74, 3.76, 27.57], [-4.29, 1.96, 27.96], [-7.66, 2.95, 6.56], [-8.44, 5.13, 6.54], [-6.88, 0.76, 6.55], [-10.2, 5.89, 7.89], [-5.93, 3.68, 7.83], [-9.38, 2.2, 7.83], [-7.66, 2.95, 9.31], [-8.48, 5.14, 9.29], [-6.83, 0.75, 9.29], [-10.21, 0.0, 10.72], [-5.93, 3.68, 10.73], [-9.38, 2.21, 10.73], [-7.66, 2.95, 12.17], [-8.48, 5.15, 12.17], [-6.83, 0.74, 12.17], [0.0, 0.0, 13.61], [-5.93, 3.69, 13.61], [-9.38, 2.2, 13.61], [-7.66, 2.95, 15.05], [-8.48, 5.15, 15.05], [-6.83, 0.74, 15.05], [0.0, 0.0, 16.5], [-5.93, 3.69, 16.5], [-9.38, 2.2, 16.5], [-7.66, 2.95, 17.94], [-8.48, 5.15, 17.94], [-6.83, 0.74, 17.94], [0.0, 0.0, 19.39], [-5.93, 3.69, 19.39], [-9.38, 2.2, 19.39], [-7.66, 2.95, 20.83], [-8.48, 5.15, 20.83], [-6.83, 0.74, 20.83], [0.0, 0.0, 22.28], [-5.93, 3.69, 22.28], [-9.38, 2.2, 22.28], [-7.67, 2.94, 23.71], [-8.49, 5.14, 23.75], [-6.84, 0.74, 23.74], [-10.2, 0.01, 25.21], [-5.95, 3.69, 25.17], [-9.32, 2.18, 25.19], [-7.62, 2.92, 26.61], [-8.47, 5.18, 26.77], [-6.79, 0.72, 26.74], [-0.08, 0.13, 28.13], [-5.95, 3.49, 28.32], [-9.27, 2.4, 28.14], [-6.75, 4.71, 47.12], [-8.45, 4.71, 47.22], [-9.25, 0.29, 46.56], [-4.04, 0.29, 46.28], [-0.84, 0.29, 46.32], [-5.87, 0.29, 46.51], [-1.46, 4.71, 45.54], [-3.39, 4.71, 45.45], [-6.67, 3.23, 44.61], [-8.52, 3.23, 44.66], [-9.18, 4.71, 43.75], [-4.06, 4.71, 43.68], [-0.86, 4.71, 43.71], [-5.95, 4.71, 43.74], [-1.49, 0.29, 42.81], [-3.41, 0.29, 42.79], [-6.63, 4.71, 41.96], [-8.53, 4.71, 41.97], [-9.18, 0.29, 41.05], [-4.07, 0.29, 41.02], [-0.86, 0.29, 41.04], [-5.97, 0.29, 41.03], [-1.52, 4.71, 40.12], [-3.42, 4.71, 40.1], [-6.63, 3.23, 39.27], [-8.53, 3.23, 39.28], [-9.18, 4.7, 38.36], [-4.07, 4.71, 38.34], [-0.86, 4.71, 38.35], [-5.97, 4.71, 38.35], [-1.52, 0.29, 37.43], [-3.42, 0.29, 37.42], [-6.63, 4.71, 36.59], [-8.53, 4.71, 36.6], [-9.18, 0.29, 35.68], [-4.07, 0.29, 35.65], [-0.86, 0.29, 35.67], [-5.97, 0.29, 35.66], [-1.52, 4.71, 34.75], [-3.42, 4.71, 34.73], [-6.62, 3.23, 33.87], [-8.53, 3.22, 33.9], [-9.16, 4.69, 32.97], [-4.09, 4.74, 33.0], [-0.85, 4.71, 32.98], [-5.98, 4.71, 32.94], [-1.53, 0.3, 32.12], [-3.4, 0.32, 32.13], [-6.6, 4.72, 31.11], [-8.51, 4.65, 31.16], [-9.25, 3.16, 30.31], [-4.07, 3.34, 30.37], [-0.92, 3.25, 30.37], [-5.96, 3.24, 30.21], [-1.68, 4.72, 29.52], [-3.48, 4.82, 29.47], [-6.75, 1.76, 47.12], [-8.45, 1.76, 47.22], [-9.25, 3.24, 46.56], [-4.04, 3.23, 46.28], [-0.84, 3.24, 46.32], [-5.87, 3.23, 46.51], [-1.46, 1.76, 45.54], [-3.39, 1.76, 45.45], [-6.67, 0.29, 44.61], [-8.52, 0.29, 44.66], [-9.18, 1.76, 43.75], [-4.06, 1.76, 43.68], [-0.86, 1.76, 43.71], [-5.95, 1.76, 43.74], [-1.49, 3.23, 42.81], [-3.41, 3.23, 42.79], [-6.63, 1.76, 41.96], [-8.53, 1.76, 41.97], [-9.18, 3.23, 41.05], [-4.07, 3.23, 41.02], [-0.86, 3.23, 41.04], [-5.97, 3.23, 41.03], [-1.52, 1.76, 40.12], [-3.42, 1.76, 40.1], [-6.63, 0.29, 39.27], [-8.53, 0.29, 39.28], [-9.18, 1.76, 38.36], [-4.07, 1.76, 38.34], [-0.86, 1.76, 38.35], [-5.97, 1.76, 38.35], [-1.52, 3.23, 37.43], [-3.42, 3.23, 37.42], [-6.63, 1.76, 36.59], [-8.53, 1.76, 36.6], [-9.18, 3.23, 35.68], [-4.07, 3.23, 35.65], [-0.86, 3.23, 35.67], [-5.97, 3.23, 35.66], [-1.52, 1.76, 34.75], [-3.42, 1.76, 34.73], [-6.62, 0.29, 33.87], [-8.53, 0.27, 33.9], [-9.16, 1.75, 32.98], [-4.09, 1.79, 32.99], [-0.85, 1.77, 32.99], [-5.99, 1.77, 32.92], [-1.56, 3.24, 32.13], [-3.43, 3.27, 32.12], [-6.6, 1.73, 31.07], [-8.52, 1.71, 31.19], [-9.19, 0.23, 30.3], [-4.09, 0.35, 30.38], [-0.88, 0.3, 30.32], [-5.92, 0.27, 30.23], [-1.59, 1.79, 29.47], [-3.41, 1.86, 29.55]], "largest_force_eV_per_A": 0.051}, "notes_on_the_results": {"warnings": ["Alone, the slab of RuP₂ has states deep in its gap, as a face that isn't fully reconstructed does. Its bare levels, the dipole and the work may therefore be far from a real surface's, and so may the line-up where the crystals hardly bond.", "Alone, the slab of SiC has states deep in its gap, as a face that isn't fully reconstructed does. Its bare levels, the dipole and the work may therefore be far from a real surface's, and so may the line-up where the crystals hardly bond.", "The joined cell has next to no gap in r²SCAN, so the offsets depend on how the states there are filled."]}, "run_times": ["structure search with the learned potential PET-MAD and D3 (208 atoms): 516 s on 16 vCPUs (AMD EPYC).", "r²SCAN+rVV10 potentials and edges of a bulk crystal in our DFT code, 2 runs (6 to 8 atoms): 6 to 9 s each on 16 vCPUs (AMD EPYC).", "HSE06 band edges of a bulk crystal in our DFT code, 2 runs (6 to 8 atoms): 5 to 6 s each on 16 vCPUs (AMD EPYC).", "r²SCAN+rVV10 relaxation of a slab in our DFT code, 3 runs (96 to 208 atoms): 96 to 828 s each on 16 vCPUs (AMD EPYC).", "r²SCAN+rVV10 single point of a slab in our DFT code, 3 runs (96 to 208 atoms): 22 to 166 s each on 16 vCPUs (AMD EPYC)."]}